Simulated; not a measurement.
{"property": "segregation of a dopant, solute or vacancy to a planar fault", "host": "GaN", "host_structure": "wurtzite", "fault": "I1 stacking fault on (0 0 0 1)", "guest": "Y on a site of Ga, neutral", "series": ["Guests on sites of Ga at the I1 stacking fault on (0 0 0 1) in wurtzite GaN"], "definition": "A segregation energy is that of the cell with the guest at a site, less that with it at the reference, 11.3 Å from the fault's middle. A negative one means that the fault binds the guest. The record is for this charge alone, which needn't be the stable one.", "method": "r²SCAN, with plane waves and PAW, in a fixed periodic cell of 216 sites, in which the faults lie 23 Å apart and the guest 11.0 Å from its images. The learned potential PET-MAD, which knows no charge, relaxed 24 starts, with the guest or its neighbours pushed off each site. r²SCAN relaxed every atom, from each ideal site, shaken and without symmetry. The plane waves faded out smoothly about a cutoff of 510 eV, with Gaussian smearing of 0.01 eV, and energies are taken to zero width. The k-mesh was 2×2×1, shifted off Γ. The DFT code's search for lower electronic states ran on each final structure, and included magnetic ones. HSE06 and PBEsol repeated the main sites as single points on r²SCAN's structures, at 480 and 480 eV. The structures were scaled by 1.000 for PBEsol, which brings the pure host to that functional's own volume. There is no spin–orbit coupling, and no vibration or temperature. Neighbours are listed out to 2.37 Å, or to 1.22 times the nearest one's distance if that is more.", "known_errors": "No segregation energy has been checked against a measurement. Wider or longer cells moved ten guests' energies by 0.003 eV (3%) on average, and at most by 0.019. A search with about three times the starts, and harder shakes, changed one of 32 cases drawn at random by over 0.01 eV: an interstitial H, by 0.08. None of those guests had a lone pair.", "segregation_energy_on_the_site_nearest_the_fault's_middle_eV": {"r2SCAN": 0.004, "HSE06": -0.001, "PBEsol": 0.009}, "agreement": "Every method is within 0.01 of zero.", "lowest_site_near_the_fault": {"height_ang": 4.21, "segregation_energy_eV": {"r2SCAN": 0.003, "HSE06": 0.004, "PBEsol": 0.004}}, "sites": [{"height_ang": -0.98, "segregation_energy_eV": {"r2SCAN": 0.004, "HSE06": -0.001, "PBEsol": 0.009}, "r2SCAN": {"without_the_guest": {"stacking": "cubic", "neighbours_ang": "3 N at 1.946, 1 N at 1.955", "bader_charge_e": 1.66}, "neighbours_ang": "3 N at 2.177, 1 N at 2.208", "move_off_the_site_ang": 0.06, "bader_charge_e": 1.99, "gap_on_a_mesh_that_misses_the_band_edges_eV": 3.1}}, {"height_ang": 1.62, "segregation_energy_eV": {"r2SCAN": 0.161, "HSE06": 0.152, "PBEsol": 0.149}, "r2SCAN": {"without_the_guest": {"stacking": "hexagonal", "neighbours_ang": "3 N at 1.947, 1 N at 1.953", "bader_charge_e": 1.66}, "neighbours_ang": "3 N at 2.176, 1 N at 2.185", "move_off_the_site_ang": 0.0, "bader_charge_e": 1.99, "gap_on_a_mesh_that_misses_the_band_edges_eV": 3.1}}, {"height_ang": -3.57, "segregation_energy_eV": {"r2SCAN": 0.012}, "r2SCAN": {"without_the_guest": {"stacking": "hexagonal", "neighbours_ang": "3 N at 1.946, 1 N at 1.953", "bader_charge_e": 1.67}, "neighbours_ang": "3 N at 2.178, 1 N at 2.201", "move_off_the_site_ang": 0.06, "bader_charge_e": 2.0, "gap_on_a_mesh_that_misses_the_band_edges_eV": 3.1}}, {"height_ang": 4.21, "segregation_energy_eV": {"r2SCAN": 0.003, "HSE06": 0.004, "PBEsol": 0.004}, "r2SCAN": {"without_the_guest": {"stacking": "hexagonal", "neighbours_ang": "3 N at 1.946, 1 N at 1.953", "bader_charge_e": 1.67}, "neighbours_ang": "3 N at 2.178, 1 N at 2.201", "move_off_the_site_ang": 0.06, "bader_charge_e": 2.0, "gap_on_a_mesh_that_misses_the_band_edges_eV": 3.1}}, {"height_ang": 9.39, "segregation_energy_eV": {"r2SCAN": 0.0}, "r2SCAN": {"without_the_guest": {"stacking": "hexagonal", "neighbours_ang": "3 N at 1.946, 1 N at 1.953", "bader_charge_e": 1.67}, "neighbours_ang": "3 N at 2.178, 1 N at 2.201", "move_off_the_site_ang": 0.06, "bader_charge_e": 2.0, "gap_on_a_mesh_that_misses_the_band_edges_eV": 3.1}}, {"height_ang": -11.35, "role": "the reference", "stands_at_eV": 0.0, "r2SCAN": {"without_the_guest": {"stacking": "hexagonal", "neighbours_ang": "3 N at 1.946, 1 N at 1.953", "bader_charge_e": 1.67}, "neighbours_ang": "3 N at 2.178, 1 N at 2.201", "move_off_the_site_ang": 0.06, "bader_charge_e": 2.0, "gap_on_a_mesh_that_misses_the_band_edges_eV": 3.1}}], "change_in_the_fault's_energy_for_each_percent_of_those_sites_mJ_per_m2": {"about": "It's an estimate for dilute guests spread at random, with no segregation. One part sums the energies on the 4 atomic planes of Ga nearest the fault, and is uncertain by about 0.4, from the reference alone. The other is from the fault's own stress, as each per cent changes the lattice by +0.168%, taken as alike along all axes.", "r2SCAN": 3.6, "its_parts": {"from_the_sites": 3.3, "from_the_lattice": 0.3}}, "relaxation_volume_at_the_reference_from_the_cell's_pressure_r2SCAN_ang3": 11.5, "clean_fault_r2SCAN": {"energy_mJ_per_m2": 25.0, "expansion_along_the_normal_ang": 0.005, "volume_for_each_site_ang3": 11.38}, "perfect_crystal_r2SCAN": {"space_group": "P6_3mc (186)", "unstrained_cell_to_which_the_indices_refer": {"a_ang": 3.184, "b_ang": 3.184, "c_ang": 5.184, "alpha": 90.0, "beta": 90.0, "gamma": 120.0}, "bulk_modulus_at_fixed_shape_and_sites_GPa": 197, "unstrained_gap_eV": 2.37}, "structures_r2SCAN": {"about": "The atoms are those nearest the guest, in Å from it, with z along the fault's normal.", "cell_ang": [[9.551, -5.514, 0.0], [0.0, 11.029, 0.0], [-1.592, 0.919, 23.334]], "at_a_height_of_-0.98_ang": ["Y 0.000 0.000 0.000", "N 1.796 -1.037 -0.662", "N -1.796 -1.037 -0.662", "N 0.000 2.074 -0.662", "N 0.000 0.000 2.208", "N 0.000 0.000 -3.111", "Ga 1.648 -0.951 -2.577", "Ga -1.647 -0.951 -2.577", "Ga 0.000 1.902 -2.577", "Ga 1.611 2.820 0.050", "Ga 3.248 -0.014 0.050", "Ga -1.636 -2.805 0.050", "Ga 1.636 -2.805 0.050", "Ga -3.248 -0.014 0.050", "Ga -1.611 2.820 0.050", "Ga 0.000 -1.859 2.705", "Ga 1.610 0.929 2.705", "Ga -1.610 0.929 2.705"], "at_the_reference": ["Y 0.000 0.000 0.000", "N -1.797 -1.037 -0.662", "N 1.797 -1.037 -0.662", "N 0.000 2.075 -0.662", "N 0.000 0.000 2.201", "N 0.000 0.000 -3.111", "Ga -1.647 -0.951 -2.577", "Ga 1.647 -0.951 -2.577", "Ga 0.000 1.902 -2.577", "Ga 1.608 2.822 0.053", "Ga -1.640 -2.803 0.053", "Ga -3.248 -0.019 0.053", "Ga -1.607 2.822 0.053", "Ga 3.248 -0.019 0.053", "Ga 1.641 -2.803 0.053", "Ga -1.610 -0.930 2.703", "Ga 1.610 -0.930 2.703", "Ga 0.000 1.859 2.703"]}, "run_times": ["r²SCAN relaxation of the perfect crystal, in the DFT code (4 atoms): 12 s on 8 vCPUs (AMD EPYC).", "r²SCAN relaxation of a fault, with single points of it and of the perfect crystal, in the DFT code (18 atoms): 34 s on 16 vCPUs (AMD EPYC).", "a search of a guest's sites and forms on the learned potential PET-MAD (216 atoms): 132 s on 16 vCPUs (AMD EPYC).", "r²SCAN runs of the wide cell without a guest, in the DFT code, 2 runs (216 atoms): 76 to 105 s each on 16 vCPUs (AMD EPYC, Intel Xeon).", "r²SCAN relaxation and single point of a guest at one site, in the DFT code, 6 runs (216 atoms): 493 to 2,571 s each on 16 vCPUs (AMD EPYC, Intel Xeon).", "HSE06 single points on r²SCAN's structures, in the DFT code (216 atoms): 3,762 s on 32 vCPUs (Intel Xeon).", "PBEsol search for the perfect crystal's volume, in the DFT code (4 atoms): 4 s on 8 vCPUs (AMD EPYC).", "PBEsol single points on r²SCAN's structures, in the DFT code, 4 runs (216 atoms): 188 to 394 s each on 16 vCPUs (AMD EPYC 9755, Intel Xeon 6975P-C)."]}